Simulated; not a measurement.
{"material": "Fm-3m ZrN(100) on P-4m2 Ga₂AsP(100) [zincblende (110)]", "family": "metals on semiconductors and insulators", "design": {"substrate": "Ga2AsP", "film": "ZrN", "fit": 1}, "method": "One abrupt interface between two stoichiometric slabs in vacuum, at 0 K, with the film strained to the substrate. Indices are on the axes of each space group's standard setting. Each crystal was relaxed beforehand in r²SCAN+rVV10 in VASP. The learned potential PET-MAD ranked its faces and endings, and with D3 chose the arrangement, and but for magnetic metals and some other magnets set the film's thinning and inner displacements and each slab's far face, which DFT holds as they are. r²SCAN+rVV10 in our DFT code (PAW, 480 eV, dipole correction) relaxed up to 6 Å on each side of the interface, and the same atoms of each slab alone, for up to three pairs of endings. The values are those of the pair with the highest work of separation less the cost of its two cuts, which is the potential's less what the bare slabs gain in DFT. Band edges are those of the unstrained bulk crystals in HSE06, plus any spin–orbit shift from r²SCAN in VASP, lined up by the atoms' potentials in each slab's middle, and followed to the interface along any field there.", "check_against_measurements": {"summary": "The barriers were compared with published measurements on 249 pairs, whatever face was measured and with a pair's two barriers related by its measured gap, and were 0.45 eV off for electrons and 0.53 for holes (root mean square), with the largest misses on wide gaps. Their differences between two substrates under one metal beat predicting none, though for electrons only narrowly without the gaps of over 5 eV, but those between two metals on one substrate didn't: they were 0.44 eV off against 0.38, though 70% of those measured at 0.2 eV or more had the right sign. The works were compared with those of 62 pairs, mostly from liquid drops on ceramics or glass and then raised by 28% (the median by which the solid metals' calculated surface energies exceed their liquids' measured surface tensions), and were 0.76 J/m² too high on average, most of all on nitrides, SiC and diamond, and their differences were worse than predicting none (1.04 against 0.54 J/m²). The dipole is unchecked. Where two metals' barriers were calculated to differ by 0.65 eV or more, the measured difference was typically a third of that, so a ranking of metals is the calculation's, and may not hold in real contacts. The 25 electron barriers that were calculated at 0.6 eV or less, with 1.5 eV or more for holes, were 0.5 eV too low on average. About a fifth of the library was added after this comparison: most of its magnets, ordered alloys and semimetals, every crystal of over 24 atoms, and those with Pr, Nd or a noble gas. Eleven electron barriers with those metals, seven of them Cr's, were then 0.77 eV off, or 0.43 without Cr on BN, which was 2.2 eV too low. Three more were stopped unfinished.", "properties": {"electron barrier": {"bar": "missed, with an error in a change of substrate of 0.63 eV, against a bar of 0.40 and 1.31 for predicting no change", "least_change_taken_as_resolved": "0.65 eV"}, "hole barrier": {"bar": "missed, with an error in a change of substrate of 0.80 eV, against a bar of 0.40 and 1.71 for predicting no change", "least_change_taken_as_resolved": "0.8 eV"}}, "failed": {"a barrier's change between two metals on one substrate": "an error of 0.44 eV, against a bar of 0.40 and 0.38 for predicting no change", "work of separation": "an error in a change of 1.04 J/m², against a bar of 0.45 and 0.54 for predicting no change"}}, "known_limit": "Against measurements of liquid metals on crystals with a gap, this method's works of separation did worse than predicting no change. They are those of ideal, clean faces, and can be many times the measured ones, above all on diamond, SiC and nitrides.", "warnings": ["Under this face, Ga₂AsP's ordered cell has planes with unlike shares of As and P, where a random alloy's are alike. So its bare levels and the values belong to this ordering and ending, and needn't be the alloy's.", "Ga₂AsP is a small ordered cell, which stands for a crystal whose mixed atoms are usually disordered. Its gap and band edges may differ from a random one's by a few tenths of an eV.", "Nothing tests how far the two crystals would react in time, or whether this interface could be grown. Other faces, endings or oxygen contents can give very different values."], "substrate": {"formula": "Ga2AsP", "space_group": "P-4m2", "lattice_lengths_A": [3.912, 3.912, 5.561], "face": "(100)", "cells_in_the_ending": 1, "outer_planes_before_relaxing": "GaP, GaAs at 2.0 Å", "on_the_relaxed_bare_face": "each element's outermost atom lies at a depth of 0.0 Å for P, 0.5 Å for Ga and 2.1 Å for As", "hse06_gap_eV": 1.76, "r2scan_rvv10_gap_without_spin_orbit_coupling_eV": 1.45, "spin_orbit_coupling_included": true, "bare_ionisation_energy_eV": 5.4, "bare_electron_affinity_eV": 3.64}, "film": {"formula": "ZrN", "space_group": "Fm-3m", "lattice_lengths_A": [4.58, 4.58, 4.58], "face": "(100)", "cells_in_the_ending": 1, "outer_planes_before_relaxing": "ZrN, ZrN at 2.3 Å", "on_the_relaxed_bare_face": "each element's outermost atom lies at a depth of 0.0 Å for N and 0.2 Å for Zr", "note": "The lattice lengths are the unstrained crystal's, and the bare levels the strained film's.", "bare_work_function_eV": 2.22}, "fit": "6 cells of ZrN(100) on 3 of Ga₂AsP(100), with [011] along [011], in 65.3 Å² and 144 atoms; the film is strained by +5.0% and −1.2% in the plane and −0.5% along its normal", "values": {"electron_barrier_eV": 1.19, "hole_barrier_eV": 0.57, "work_of_separation_J_per_m2": 1.27, "shortest_distance_across_A": 2.67, "interface_dipole_eV": -2.61}, "standard_errors": {}, "definitions": {"electron_barrier_eV": "The substrate's conduction edge less the Fermi level.", "hole_barrier_eV": "The Fermi level less the substrate's valence edge.", "work_of_separation_J_per_m2": "The energy to part the interface into two relaxed slabs, with the film still strained.", "shortest_distance_across_A": "The shortest distance between an atom of the substrate and one of the film.", "interface_dipole_eV": "How far joining raises the film's levels against the substrate's, from where a common vacuum level puts them."}, "search": ["the learned potential PET-MAD, with D3's dispersion, relaxed 32 placings of 2 pairs of endings, and has a work of separation of 1.13 J/m² for this one", "Ga₂AsP ends, before relaxing and in one cell of its face, in GaP, GaAs at 2.0 Å", "ZrN ends, before relaxing and in one cell of its face, in ZrN, ZrN at 2.3 Å", "Ga₂AsP's indices are on its ordered cell's axes, and its (100) is the (110) face of its parent zincblende"], "other_endings": ["in the same DFT with Ga₂AsP ending in GaAs, GaP at 2.0 Å, which ranks 0.12 J/m² behind: electron barrier 1.33 eV, hole barrier 0.43 eV, dipole −2.74 eV and work of separation 1.16 J/m², with a bare ionisation energy of 5.38 eV for Ga₂AsP and Zr–As nearest across (its joined cell's furthest atom, of Ga, moved 0.64 Å)"], "bonding": "shortest distance across 2.67 Å (Zr–P, the film's atom first); contacts within 1.17 times their covalent radii and 0.7 Å of both atoms' shortest: Zr–P 4.6 per nm² at 2.67–2.85 Å, Zr–Ga 3.1 per nm² at 2.82–2.85 Å", "structure": {"cell_A": [[3.912, 5.561, 0.0], [-7.824, 5.561, 0.0], [0.0, 0.0, 50.4]], "symbols": "Ga As Ga P Ga As Ga P Ga As Ga P Ga As Ga P Ga As Ga P Ga As Ga P Ga As Ga P Ga As Ga P Ga As Ga P Ga As Ga P Ga As Ga P Ga As Ga P Ga As Ga P Ga As Ga P Ga As Ga P Ga As Ga P Ga As Ga P Ga As Ga P Zr N Zr N Zr N Zr N Zr N Zr N Zr N Zr N Zr N Zr N Zr N Zr N Zr N Zr N Zr N Zr N Zr N Zr N Zr N Zr N Zr N Zr N Zr N Zr N Zr N Zr N Zr N Zr N Zr N Zr N Zr N Zr N Zr N Zr N Zr N Zr N", "substrate_atoms": 72, "positions_from_the_learned_potential_A": [[-5.87, 4.55, 7.95], [-3.91, 5.73, 7.21], [-3.91, 7.0, 9.33], [-1.95, 8.34, 9.48], [-1.95, 9.71, 11.43], [-3.91, 5.6, 11.37], [-3.91, 7.0, 13.36], [-1.96, 8.34, 13.36], [-1.96, 9.68, 15.32], [-3.91, 5.56, 15.32], [-3.91, 7.0, 17.27], [-1.96, 8.34, 17.27], [-1.96, 9.68, 19.23], [-3.91, 5.56, 19.23], [-3.91, 7.0, 21.18], [-1.96, 8.34, 21.18], [-1.96, 9.68, 23.14], [-3.91, 5.56, 23.14], [-3.91, 7.0, 25.1], [-1.95, 8.34, 25.1], [-1.97, 9.73, 27.02], [-3.92, 5.61, 27.1], [-3.92, 7.13, 29.01], [-1.87, 8.53, 29.08], [1.96, 4.55, 7.95], [0.0, 0.17, 7.21], [0.01, 1.43, 9.33], [-5.86, 8.34, 9.48], [1.96, 4.15, 11.43], [0.0, 0.04, 11.37], [0.0, 1.44, 13.36], [-5.87, 8.34, 13.36], [1.96, 4.12, 15.32], [0.0, 0.0, 15.32], [0.0, 1.44, 17.27], [-5.87, 8.34, 17.27], [1.96, 4.12, 19.23], [0.0, 0.0, 19.23], [0.0, 1.44, 21.18], [-5.87, 8.34, 21.18], [1.96, 4.12, 23.14], [0.0, 0.0, 23.14], [-0.01, 1.44, 25.09], [1.95, 2.77, 25.08], [1.99, 4.1, 27.04], [3.9, 5.56, 27.01], [0.04, 1.25, 29.08], [1.9, 2.83, 28.98], [-1.96, 4.55, 7.95], [0.0, 5.73, 7.21], [0.01, 7.0, 9.33], [-1.95, 2.78, 9.48], [-1.95, 4.15, 11.43], [0.0, 5.6, 11.37], [0.0, 7.0, 13.36], [-1.96, 2.78, 13.36], [-1.96, 4.12, 15.32], [0.0, 5.56, 15.32], [0.0, 7.0, 17.27], [-1.96, 2.78, 17.27], [-1.96, 4.12, 19.23], [0.0, 5.56, 19.23], [0.0, 7.0, 21.18], [-1.96, 2.78, 21.18], [-1.96, 4.12, 23.14], [0.0, 5.56, 23.14], [-0.01, 6.99, 25.09], [-1.97, 2.79, 25.1], [-2.02, 4.12, 27.08], [-0.01, 5.49, 27.04], [0.01, 7.3, 28.59], [-1.87, 2.75, 29.01], [-0.81, 7.29, 43.01], [-0.49, 4.97, 43.19], [-3.1, 6.83, 40.84], [-0.81, 7.29, 40.88], [-0.81, 7.29, 38.58], [-5.05, 4.04, 38.58], [-3.1, 6.83, 36.3], [-0.81, 7.29, 36.3], [-0.8, 7.3, 34.02], [-3.1, 6.83, 33.95], [-3.04, 6.83, 31.71], [-0.78, 7.26, 31.78], [1.8, 5.43, 43.01], [2.12, 3.12, 43.19], [-0.49, 4.97, 40.84], [1.8, 5.43, 40.88], [1.8, 5.44, 38.58], [-2.44, 2.19, 38.58], [-0.49, 4.97, 36.3], [1.8, 5.44, 36.3], [1.8, 5.44, 34.03], [-0.49, 4.97, 33.96], [-0.49, 4.95, 31.82], [1.78, 5.4, 31.77], [-3.42, 9.14, 43.01], [-3.09, 6.82, 43.19], [2.12, 3.12, 40.84], [-3.42, 9.14, 40.88], [-3.42, 9.14, 38.58], [0.16, 0.34, 38.58], [2.12, 3.12, 36.3], [-3.42, 9.14, 36.3], [-3.43, 9.13, 34.04], [2.12, 3.11, 33.96], [2.11, 3.13, 31.67], [-3.45, 9.18, 31.82], [-2.77, 4.51, 43.01], [-2.44, 2.19, 43.19], [-5.05, 4.04, 40.84], [-2.77, 4.51, 40.88], [-2.77, 4.51, 38.58], [-3.1, 6.83, 38.58], [-5.05, 4.04, 36.3], [-2.77, 4.51, 36.3], [-2.79, 4.51, 34.03], [-5.06, 4.04, 33.94], [-5.06, 4.04, 31.69], [-2.77, 4.53, 31.79], [-0.16, 2.65, 43.01], [0.17, 0.34, 43.19], [-2.44, 2.19, 40.84], [-0.16, 2.65, 40.88], [-0.16, 2.65, 38.58], [-0.49, 4.97, 38.58], [-2.44, 2.19, 36.3], [-0.16, 2.65, 36.3], [-0.16, 2.64, 34.04], [-2.44, 2.2, 33.94], [-2.41, 2.23, 31.68], [-0.14, 2.7, 31.85], [-5.38, 6.36, 43.01], [-5.05, 4.04, 43.19], [0.16, 0.34, 40.84], [-5.38, 6.36, 40.88], [-5.38, 6.36, 38.58], [2.12, 3.12, 38.58], [0.16, 0.34, 36.3], [-5.38, 6.36, 36.3], [-5.37, 6.36, 34.01], [0.16, 0.34, 33.98], [0.17, 0.29, 31.75], [-5.43, 6.3, 31.81]], "relaxed_positions_A": [[-5.87, 4.55, 7.95], [-3.91, 5.73, 7.21], [-3.91, 7.0, 9.33], [-1.95, 8.34, 9.48], [-1.95, 9.71, 11.43], [-3.91, 5.6, 11.37], [-3.91, 7.0, 13.36], [-1.96, 8.34, 13.36], [-1.96, 9.68, 15.32], [-3.91, 5.56, 15.32], [-3.91, 7.0, 17.27], [-1.96, 8.34, 17.27], [-1.96, 9.68, 19.23], [-3.91, 5.56, 19.23], [-3.91, 7.0, 21.18], [-1.96, 8.34, 21.18], [-1.96, 9.68, 23.14], [-3.91, 5.56, 23.14], [-3.92, 7.01, 25.11], [-1.96, 8.36, 25.1], [-1.98, 9.75, 27.04], [-3.94, 5.65, 27.12], [-3.99, 7.17, 29.07], [-1.91, 8.57, 29.1], [1.96, 4.55, 7.95], [0.0, 0.17, 7.21], [0.01, 1.43, 9.33], [-5.86, 8.34, 9.48], [1.96, 4.15, 11.43], [0.0, 0.04, 11.37], [0.0, 1.44, 13.36], [-5.87, 8.34, 13.36], [1.96, 4.12, 15.32], [0.0, 0.0, 15.32], [0.0, 1.44, 17.27], [-5.87, 8.34, 17.27], [1.96, 4.12, 19.23], [0.0, 0.0, 19.23], [0.0, 1.44, 21.18], [-5.87, 8.34, 21.18], [1.96, 4.12, 23.14], [0.0, 0.0, 23.14], [-0.02, 1.45, 25.1], [1.94, 2.78, 25.08], [1.97, 4.12, 27.03], [3.88, 5.58, 27.03], [-0.03, 1.28, 29.11], [1.82, 2.86, 28.98], [-1.96, 4.55, 7.95], [0.0, 5.73, 7.21], [0.01, 7.0, 9.33], [-1.95, 2.78, 9.48], [-1.95, 4.15, 11.43], [0.0, 5.6, 11.37], [0.0, 7.0, 13.36], [-1.96, 2.78, 13.36], [-1.96, 4.12, 15.32], [0.0, 5.56, 15.32], [0.0, 7.0, 17.27], [-1.96, 2.78, 17.27], [-1.96, 4.12, 19.23], [0.0, 5.56, 19.23], [0.0, 7.0, 21.18], [-1.96, 2.78, 21.18], [-1.96, 4.12, 23.14], [0.0, 5.56, 23.14], [-0.02, 7.01, 25.09], [-1.98, 2.79, 25.11], [-2.05, 4.15, 27.07], [-0.04, 5.51, 27.05], [-0.04, 7.33, 28.59], [-1.92, 2.77, 29.01], [-0.77, 7.25, 42.98], [-0.45, 4.93, 43.16], [-3.06, 6.78, 40.81], [-0.77, 7.24, 40.85], [-0.77, 7.25, 38.55], [-5.01, 4.0, 38.55], [-3.06, 6.78, 36.27], [-0.77, 7.25, 36.27], [-0.74, 7.27, 34.0], [-3.06, 6.78, 33.93], [-2.99, 6.78, 31.71], [-0.73, 7.21, 31.75], [1.83, 5.39, 42.98], [2.16, 3.07, 43.16], [-0.45, 4.93, 40.81], [1.83, 5.39, 40.85], [1.83, 5.39, 38.55], [-2.4, 2.15, 38.55], [-0.45, 4.93, 36.27], [1.83, 5.39, 36.27], [1.84, 5.38, 34.01], [-0.45, 4.94, 33.92], [-0.43, 4.9, 31.79], [1.82, 5.36, 31.77], [-3.38, 9.1, 42.98], [-3.05, 6.78, 43.16], [2.16, 3.08, 40.81], [-3.38, 9.1, 40.85], [-3.38, 9.1, 38.55], [0.2, 0.3, 38.55], [2.16, 3.08, 36.27], [-3.38, 9.1, 36.27], [-3.38, 9.09, 34.02], [2.16, 3.07, 33.93], [2.18, 3.08, 31.62], [-3.41, 9.13, 31.8], [-2.73, 4.46, 42.98], [-2.4, 2.15, 43.16], [-5.01, 4.0, 40.81], [-2.73, 4.46, 40.85], [-2.73, 4.47, 38.55], [-3.06, 6.78, 38.55], [-5.01, 4.0, 36.27], [-2.73, 4.47, 36.27], [-2.75, 4.47, 34.01], [-5.01, 4.0, 33.91], [-5.02, 4.0, 31.65], [-2.72, 4.5, 31.78], [-0.12, 2.61, 42.98], [0.21, 0.29, 43.16], [-2.4, 2.15, 40.81], [-0.12, 2.61, 40.85], [-0.12, 2.61, 38.55], [-0.45, 4.93, 38.55], [-2.4, 2.15, 36.27], [-0.12, 2.61, 36.27], [-0.11, 2.59, 34.01], [-2.39, 2.15, 33.91], [-2.36, 2.17, 31.65], [-0.09, 2.68, 31.85], [-5.34, 6.32, 42.98], [-5.01, 4.0, 43.16], [0.2, 0.3, 40.81], [-5.34, 6.32, 40.85], [-5.34, 6.32, 38.55], [2.16, 3.08, 38.55], [0.2, 0.3, 36.27], [-5.34, 6.32, 36.27], [-5.33, 6.31, 33.98], [0.2, 0.29, 33.96], [0.22, 0.24, 31.73], [-5.41, 6.24, 31.79]], "largest_force_eV_per_A": 0.073}, "run_times": ["structure search with the learned potential PET-MAD and D3 (144 atoms): 285 s on 16 vCPUs (AMD EPYC).", "r²SCAN+rVV10 potentials and edges of a bulk crystal in our DFT code (4 atoms): 7 s on 16 vCPUs (Intel Xeon).", "HSE06 band edges of a bulk crystal in our DFT code (4 atoms): 6 s on 16 vCPUs (AMD EPYC).", "r²SCAN+rVV10 relaxation of a slab in our DFT code, 5 runs (72 to 144 atoms): 42 to 538 s each on 16 vCPUs (AMD EPYC).", "r²SCAN+rVV10 single point of a slab in our DFT code, 2 runs (144 atoms): 277 to 311 s each on 60 vCPUs (Intel Xeon).", "r²SCAN+rVV10 single point of a slab in our DFT code, 3 runs (72 atoms): 110 to 131 s each on 16 vCPUs (AMD EPYC, Intel Xeon)."]}